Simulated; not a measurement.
{"series": "Single impacts of Ar on bare Ge(100), with buckled dimers (p(2×2)), along the normal, aimed at point 2 of an evenly scattered sequence", "what_changes": "the impact's energy", "about": "These values are gathered from the members' own records, and the series may have further members that aren't given here. A pair of members is compared in the methods that have both. The methods disagree on it if two put it in opposite orders, each by more than any stated margin, and it's otherwise too close to tell if one is within that margin. Signs are counted likewise. A percentage is null where the mean size is within the margin. Agreement between methods doesn't show that they're right.", "quantities": [{"quantity": "the share of its energy that the projectile takes away, in %", "methods_and_checks": ["Each value is from one trajectory of a neutral atom into a slab at rest, by Born–Oppenheimer dynamics in VASP in the functional that is named. It hasn't been checked against measurements. The periodic cells are small, which can change what leaves and the damage. Such cells were tested against much larger ones with Ar, on a learned potential. Where either cell lost an atom off its top, both lost as many in about 70%. The counts of broken bonds differed by 28% of their mean. Bonds are judged by distance."]}, {"quantity": "the projectile's greatest depth beneath the host's highest atom, in Å", "methods_and_checks": ["Each value is from one trajectory of a neutral atom into a slab at rest, by Born–Oppenheimer dynamics in VASP in the functional that is named. It hasn't been checked against measurements."]}, {"quantity": "the greatest kinetic energy of any of the slab's atoms, in eV", "methods_and_checks": ["Each value is from one trajectory of a neutral atom into a slab at rest, by Born–Oppenheimer dynamics in VASP in the functional that is named. It hasn't been checked against measurements."]}, {"quantity": "the potential energy at the step with the greatest force on the projectile, in eV", "methods_and_checks": ["Single points in VASP on structures from one r²SCAN trajectory for each member, counted from the slab at rest and the projectile far away. All the methods share those structures, and what an impact leaves is partly chance, so their agreement doesn't make a jump between members a trend. No such energy has been checked against a measurement."], "agreement": {"margin": 0.2, "all methods": {"on_each_pair's_order": {"agree": 1, "disagree": 0}}, "r²SCAN+rVV10 against r²SCAN": {"on_each_pair's_order": {"agree": 1, "disagree": 0}, "mean_difference": -0.225, "mean_absolute_difference_as_percent_of_the_mean_size": 1.2}, "PBEsol against r²SCAN": {"on_each_pair's_order": {"agree": 1, "disagree": 0}, "mean_difference": -1.11, "mean_absolute_difference_as_percent_of_the_mean_size": 5.9}, "RPBE against r²SCAN": {"on_each_pair's_order": {"agree": 1, "disagree": 0}, "mean_difference": 0.52, "mean_absolute_difference_as_percent_of_the_mean_size": 2.8}}}, {"quantity": "the lasting energy of the relaxed slab and of all that left it, in eV"}]}